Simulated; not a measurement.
{"property": "binding of a point defect to a dislocation", "host": "Ru", "host_structure": "hcp", "dislocation": "basal ⟨a⟩ edge dislocation", "burgers_vector": "1/3⟨11-20⟩, 2.69 Å long", "line": "⟨1-100⟩", "glide_plane": "(0001)", "defect": "Cu in place of Ru", "series": ["Substitutes for Ru, and its vacancy, at the basal ⟨a⟩ edge dislocation in Ru, by defect", "Cu in place of Ru at the dislocations of Ru, by dislocation", "Substitutional Cu at the basal ⟨a⟩ edge dislocation in hcp elements, by host"], "definition": "The defect's energy in the perfect crystal less that at its best place found at the core, each over the same cell without it, so that a positive value means attraction. The defect is defined by the atoms added and removed, and may take any shape.", "cell": "A periodic cell of 744 atoms, 9.3 Å long along the line, has two straight dislocations of opposite sign. Each lies 23 Å from the nearest other, and the cell was strained to cancel its mean normal stresses across the line, which leaves shear stresses of up to 1.7 GPa. Like dislocations repeat every 42 Å on a glide plane, which makes a split or spread core narrower than a lone one. One dislocation takes the defect.", "method": "Plane-wave PAW DFT in our DFT code, at 0 K, with no vibrations or spin–orbit coupling. Every run has a cutoff of 330 eV (the middle of its fade, and below the program's default for many elements), with our DFT code's larger frozen core for Ru, and Gaussian smearing of 0.25 eV. PBEsol relaxed the structures, at its own lattice. The values in r²SCAN and RPBE are single points on those, scaled to each one's own volume. Each supercell's energy follows our DFT code's search for lower electronic states, magnetic ones included. The reference is a perfect supercell of 256 atoms with the same length along the line. Forces are under 0.02 eV/Å, with the atoms over 11 Å across the line from the defect held, on a 1×1×2 k-mesh that is shifted by a quarter step. Half-shifted meshes of 2×2×6 and 3×3×7 in the two cells, run from the same moments with no new search, change PBEsol's binding by +0.03 eV, which is added to each method's value. They also decide between places within 0.08 eV.", "search": "At the core the learned potential PET-MAD made 47 relaxations, from unlike sites and from random leaps. DFT relaxed 6 structures: the lowest of those and some sites picked for their strain or bonding. The perfect crystal was searched likewise, with 1 in DFT.", "known_errors": "This kind of calculation narrowly missed its check against measurements. r²SCAN gave 9 of 13 bindings within a factor of 1.5 (median error 18%), while H in Al, N in Fe, O in Ta and Ag in Al were 36 to 70% too weak. Differences between like cases had 13 of 16 signs right, but a median error of 53%, where 50% was allowed. That covers only the hosts Al, Fe, Ni, Cu, Ag, Ta and W. In a test with embedded-atom potentials, this cell bound a vacancy 35% more strongly in Mg and 9% more strongly in Zr than a cell over twice as wide. In 5 DFT repeats, a line at least half as long again changed the binding by 0.015 eV (3%) on average. In 11 random cases, a search twice as wide and from another seed changed none by over 0.03 eV (3%). On nine bindings in Al, Cu, Mo and W, eight of them in smaller cells, r²SCAN in VASP differed by 0.012 eV (2%) on average, and by at most 0.035 eV (9%). On 27 in Al, Nb and Ta it differed by 0.029 eV (4%) on average, and most for Fe, whose moments differed too: by 0.12 eV (14%) in Ta, and by 0.23 eV in Nb, where our DFT code found no binding. In 58 tests of r²SCAN, PBEsol and RPBE on small cells, these settings gave forces within 0.5% of those at 600 eV with the default cores.", "binding_energy_eV": {"PBEsol": 0.91, "r²SCAN": 0.91, "RPBE": 0.81}, "agreement": "All find attraction. They span 0.10 eV, or 11% of their mean size.", "by_place": {"about": "PBEsol's binding at each unlike place that it relaxed, on the relaxations' mesh, plus the finer meshes' change of the best place's binding. So the other rows can be 0.1 eV off.", "columns": ["x from the core's middle (Å)", "y", "the clean site's volume (% over the crystal's)", "nearest atoms", "binding (eV)"], "rows": [[-2.2, -0.4, -2.1, "11 Ru at 2.48–2.78 Å", 0.91], [-1.0, -0.4, -0.6, "11 Ru at 2.45–2.93 Å", 0.87], [-3.5, -0.4, -2.5, "11 Ru at 2.49–2.74 Å", 0.85], [3.2, 1.8, 12.0, "12 Ru at 2.56–3.11 Å", 0.52], [-2.3, -2.6, -5.0, "12 Ru at 2.52–2.77 Å", 0.24], [8.3, -10.9, -0.2, "12 Ru at 2.63–2.69 Å", 0.04, "between the dislocations"]]}, "structures_in_PBEsol": {"about": "Of the main states. Atoms are given in Å from the guest, with z along the line, and at the core y normal to (0001). The crystal's nearest neighbours are 2.66 Å apart. A Löwdin charge depends on its basis, and suits only a comparison of the two places.", "clean_core": {"atoms_unlike_the_crystal's_by_common_neighbour_analysis_in_4.66_ang_of_line": {"fcc": 4, "other": 10}}, "at_the_core": {"ang_from_the_core's_middle": 2.3, "side": "the extra half-plane's (compressed)", "clean_site's_Voronoi_volume_percent_over_the_crystal's": -2.1, "nearest_atoms": "11 Ru at 2.48–2.78 Å", "ang_off_its_site": 0.05, "host_atoms_that_moved_over_0.3_bonds": 0, "Lowdin_charge_e": 0.58, "moment_added_to_the_cell_muB": 0.0, "atoms": ["Cu 0.00 0.00 0.00", "Ru -2.47 0.12 0.12", "Ru 2.48 0.00 -0.02", "Ru -0.43 2.24 1.11", "Ru -1.24 0.01 -2.25", "Ru -0.08 -2.14 -1.44", "Ru 1.22 -0.02 2.31", "Ru 1.19 -2.18 0.85", "Ru -1.36 -2.12 0.90", "Ru 1.24 0.01 -2.38", "Ru -1.26 0.00 2.42", "Ru 1.13 2.25 -1.18", "Ru -2.00 2.28 -1.30", "Ru 2.31 2.25 1.18", "Ru 2.47 -2.14 -1.49", "Ru -2.66 -2.02 -1.41", "Ru -0.09 -2.15 3.20"]}, "in_the_perfect_crystal": {"nearest_atoms": "12 Ru at 2.64–2.70 Å", "ang_off_its_site": 0.0, "host_atoms_that_moved_over_0.3_bonds": 0, "Lowdin_charge_e": 0.59, "moment_added_to_the_cell_muB": 0.0, "atoms": ["Cu 0.00 0.00 0.00", "Ru 0.00 2.14 1.54", "Ru 0.00 -2.14 1.54", "Ru 1.33 -2.14 -0.78", "Ru 1.33 2.14 -0.78", "Ru -1.34 -2.14 -0.78", "Ru -1.34 2.14 -0.78", "Ru 1.35 0.00 2.33", "Ru 2.69 0.00 0.00", "Ru -2.69 0.00 0.00", "Ru -1.35 0.00 2.33", "Ru 1.34 0.00 -2.34", "Ru -1.34 0.00 -2.34", "Ru 2.69 -2.12 1.55", "Ru 2.69 2.12 1.55", "Ru -2.69 2.12 1.55", "Ru -2.69 -2.12 1.55", "Ru 0.00 -2.12 -3.11", "Ru 0.00 2.12 -3.11"]}}, "run_times": ["PBEsol relaxation of the host alone in the dipole's cell, with a search for lower electronic states, in our DFT code (744 atoms): 293 s on one H200.", "a search of a defect's sites and shapes, with the learned potential PET-MAD, 2 runs (256 to 744 atoms): 93 to 277 s each on 16 vCPUs (AMD EPYC).", "PBEsol relaxation of the defect in the dipole's cell, with a search for lower electronic states, in our DFT code, 6 runs (744 atoms): 217 to 242 s each on one H100.", "PBEsol single point of the host alone in the dipole's cell, on a finer mesh, in our DFT code, 2 runs (744 atoms): 91 to 172 s each on one H200.", "PBEsol single point of the defect in the dipole's cell, on a finer mesh, in our DFT code, 3 runs (744 atoms): 95 to 186 s each on one H200.", "PBEsol single point of the defect in the dipole's cell, on a finer mesh, in our DFT code, which lacked memory, which ended unfinished, 2 runs: 626 to 1,177 s each on 32 vCPUs (Intel Xeon).", "PBEsol single point of the defect in the dipole's cell, on a finer mesh, in our DFT code (744 atoms): 125 s on one H100.", "r²SCAN single point of the defect in the dipole's cell, with a search for lower electronic states, in our DFT code (744 atoms): 319 s on one H200.", "r²SCAN single point of the host alone in the dipole's cell, with a search for lower electronic states, in our DFT code (744 atoms): 313 s on one H200.", "RPBE single point of the defect in the dipole's cell, with a search for lower electronic states, in our DFT code (744 atoms): 186 s on one H200.", "RPBE single point of the host alone in the dipole's cell, with a search for lower electronic states, in our DFT code (744 atoms): 185 s on one H200.", "PBEsol relaxation of the host alone in the perfect supercell, with a search for lower electronic states, in our DFT code (256 atoms): 671 s on 16 vCPUs (AMD EPYC).", "PBEsol relaxation of the defect in the perfect supercell, with a search for lower electronic states, in our DFT code (256 atoms): 984 s on 16 vCPUs (AMD EPYC).", "PBEsol single point of the host alone in the perfect supercell, on a finer mesh, in our DFT code (256 atoms): 28 s on one H200.", "PBEsol single point of the defect in the perfect supercell, on a finer mesh, in our DFT code (256 atoms): 34 s on one H100.", "r²SCAN single point of the defect in the perfect supercell, with a search for lower electronic states, in our DFT code (256 atoms): 1,892 s on 16 vCPUs (AMD EPYC).", "r²SCAN single point of the host alone in the perfect supercell, with a search for lower electronic states, in our DFT code (256 atoms): 1,040 s on 16 vCPUs (AMD EPYC).", "RPBE single point of the defect in the perfect supercell, with a search for lower electronic states, in our DFT code (256 atoms): 842 s on 16 vCPUs (AMD EPYC).", "RPBE single point of the host alone in the perfect supercell, with a search for lower electronic states, in our DFT code (256 atoms): 582 s on 16 vCPUs (AMD EPYC)."]}